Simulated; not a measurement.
{"formula": "RbOs2O8", "space_group": "P-1", "property": "magnetic ordering temperature, exchange couplings and magnons", "method": {"name": "r²SCAN linear response, with a classical Monte Carlo", "program": "The DFT code and UppASD 6.0.2"}, "notes": ["These values belong to the calculated collinear order, which may well not be the real one, and another order would have others.", "The spins are turned slightly, with all the electrons free to relax, and the energy is mapped on E = −Σ J e·e over pairs of unit vectors, so a positive J favours parallel spins.", "The Curie–Weiss temperature is much rougher than an ordering temperature, and can have the wrong sign where couplings compete.", "A coupling's neighbours are the number of such pairs that an atom of its first site has, on average.", "The values leave out spin–orbit coupling.", "The remaining notes are on the crystal's structure and ground state.", "Without a U, r²SCAN+rVV10 can turn an insulating oxide or halide with moments into a metal.", "r²SCAN+rVV10 can give a metal moments that are too large, or that the real one lacks, and can choose the wrong order."], "caution": "Some of these results are doubtful; see the notes after them.", "values": {"curie_temperature_K": 38, "mean_field_temperature_K": 72, "curie_weiss_temperature_K": 72, "model_keeps_the_order": true, "magnon_bandwidth_meV": 151, "spin_wave_stiffness_meV_Å2": 132, "exchange_stiffness_pJ_per_m": 0.3, "mean_spins_with_what_they_induce_μB": {"Os": 0.5}, "chief_couplings": [{"pair": "Os–Os", "distance_Å": 4.04, "neighbours": 2, "J_meV": 5.35}, {"pair": "Os–Os", "distance_Å": 4.07, "neighbours": 1, "J_meV": 7.53}, {"pair": "Os–Os", "distance_Å": 4.86, "neighbours": 2, "J_meV": 0.2}, {"pair": "Os–Os", "distance_Å": 5.15, "neighbours": 1, "J_meV": 0.29}, {"pair": "Os–Os", "distance_Å": 5.71, "neighbours": 2, "J_meV": 0.17}, {"pair": "Os–Os", "distance_Å": 5.77, "neighbours": 1, "J_meV": 0.86}]}, "structure": {"cell": {"a": 4.86, "b": 5.706, "c": 7.291, "alpha": 111.34, "beta": 106.68, "gamma": 91.58}, "sites": [["Rb", "1a", 0, 0, 0], ["Os", "2i", 0.4318, 0.3346, 0.6909], ["O", "2i", 0.199, 0.666, 0.247], ["O", "2i", 0.2717, 0.2951, 0.4364], ["O", "2i", 0.2942, 0.073, 0.7175], ["O", "2i", 0.3751, 0.6234, 0.8516]], "relaxed_in": "r²SCAN+rVV10", "starting_structure": "a guess, made by putting other elements into another crystal's structure, and relaxing or resizing it with learned potentials"}, "ground_state": {"method": "r²SCAN+rVV10", "program": "dft", "energy_above_hull_meV_per_atom": 4, "magnetic_order": "ferromagnetic", "kind_of_order_is_decided_in_this_method": false}, "notes_on_the_results": {"notes": ["No d or f shell in it has a moment of over 0.25 μB, so the model takes the atoms with the largest moments for its spins. Such moments needn't act as rigid spins, so its temperatures may be far off.", "An oxide or a halide without a gap is often a false metal, whose couplings can be far from the real crystal's.", "In this calculation it is a metal.", "All of one atom's couplings add up to: Os +18.7 meV. The model fades them out between 12 and 24 Å, and each sum is of the faded ones, though the chief couplings are given whole.", "In the model this order is stable against every small turn, so no spiral, canting or other order lies lower.", "Moments this small change their size as they turn, which the model leaves out, so the temperatures may be wrong by a factor of two or more.", "The magnons are from linear spin-wave theory without anisotropy. Their stiffness is the geometric mean of three principal values that run from 48 to 320 meV Å². The higher magnons would be broadened by the electrons' spin flips. The model holds these small moments at a fixed size, so its magnons may be far off.", "The response is on a k-mesh of 616 points, with a smearing of 0.1 eV.", "A metal's distant couplings converge slowly. In our test on 142 metals of up to 16 atoms, by the force theorem, a k-mesh 1.5 times as fine, with the couplings faded out by 36 Å, changed the mean-field temperature by a median 1%. It changed those stiffnesses and magnon speeds that we would give as values by a median 3%, and one in ten by over 14%, and it reversed the order's stability against small turns in 9 of the metals.", "The remaining notes are on the crystal's structure and ground state.", "The crystal's relaxation began in space group P1 with 11 atoms in the primitive cell, and ended within 0.03 Å of the higher symmetry of space group P-1.", "The crystal's strongest bonds, judged by their lengths, formed layers before its relaxation, and now form a three-dimensional network.", "An estimate puts this formula's other structure higher. It rests on a stored DFT result in the DFT code's r²SCAN, shifted by a fit to the scale of the DFT code's r²SCAN+rVV10. Only the shift depends on a structure that a learned potential relaxed.", "The magnetic order is undecided, since the lowest states are too close to rank with confidence."]}, "run_times": {"this_property": ["r²SCAN single point (11 atoms, 96 k-points, spin-polarised, light settings): 11 s on 16 vCPUs (Intel Xeon).", "r²SCAN single point with exchange couplings (11 atoms, 616 k-points, spin-polarised): 10 min on 16 vCPUs (Intel Xeon).", "UppASD, classical Heisenberg Monte Carlo temperature scan with the model's ground state and spin waves (2 spins and 652 couplings per cell, supercells of some thousands of spins): 2.5 min on 2 vCPUs (AMD EPYC).", "Together these used 2.8 vCPU-hours."]}}